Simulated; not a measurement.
{"formula": "LiSr3OsO6", "space_group": "R-3c", "property": "phonon spectrum", "method": {"name": "harmonic phonons by finite displacements in r²SCAN", "program": "The DFT code for the forces and phonopy 4.13 for the interpolation, with our own scripts for the force constants and sums", "known_error": "In our tests of r²SCAN on magnetic insulators, mostly with a U, the highest optical frequency at Γ, without any longitudinal shift, was typically 1% from the measured one and at worst 35% (17 crystals), and the entropy, which lacks the spins' part, up to 22% too low (4)."}, "notes": ["The force constants are from frozen waves at 4 distinct wavevectors, on a superlattice that is at least 13 Å across.", "The LO–TO splitting is from Born charges and ε∞ found by perturbation theory with PBEsol+U, on the crystal as relaxed in PBEsol+U, with a U of 2.5 eV on Os, so the longitudinal modes and the highest frequency are less sure than the rest.", "The sums over the modes are given whether or not the crystal survives to each temperature, and leave out anharmonicity, thermal expansion and the spins' part.", "An instability between the calculated wavevectors could be missed, as could a weak one to a uniform strain.", "The Debye temperature is that of a Debye spectrum with the same mean frequency, and can lie far from the usual one, which rests on the sound waves.", "The dispersion's lines are in the reciprocal axes of the conventional cell, and run from Γ up to the wave that doubles the primitive cell. A point with * is interpolated, which is least sure for the lowest branches, and can make a real mode imaginary. At ζ = 0 the longitudinal modes have their shift for that direction.", "Wavevectors q are in the reciprocal axes of the conventional cell.", "The values leave out spin–orbit coupling.", "The remaining notes are on the crystal's structure and ground state.", "With spin–orbit coupling a gap in r²SCAN is usually too narrow, so it needn't be nearer the real one than the gap without.", "The magnetic orders were compared without spin–orbit coupling, which is strong on Os, and can change which is lowest.", "r²SCAN can choose the wrong magnetic order, or give one to a crystal that really has none."], "caution": "The crystal's structure or ground state is in some doubt; see the notes after the results.", "structure": {"cell": {"a": 9.672, "c": 11.131}, "sites": [["Li", "6a", 0, 0, 0.25], ["Sr", "18e", 0.357, 0, 0.25], ["Os", "6b", 0, 0, 0], ["O", "36f", 0.0218, 0.1742, 0.3948]], "relaxed_in": "r²SCAN", "starting_structure": "a guess, made by putting other elements into another crystal's structure, and relaxing or resizing it with learned potentials"}, "values": {"has_imaginary_modes": false, "highest_frequency_cm-1": 706, "optical_frequencies_at_gamma_cm-1": [108, 112, 112, 120, 121, 122, 122, 122, 123, 123, 151, 151, 152, 152, 153, 166, 166, 180, 184, 187, 187, 189, 189, 190, 198, 198, 210, 210, 215, 246, 259, 259, 264, 290, 290, 291, 300, 319, 319, 353, 353, 359, 359, 372, 382, 382, 395, 395, 397, 400, 420, 515, 515, 522, 568, 568, 572, 583, 583, 616, 616, 687, 706], "frequencies_at_zone_boundary_cm-1": {"q = (0, 1/2, 1)": [71, 72, 86, 88, 97, 107, 115, 117, 120, 123, 127, 129, 137, 142, 144, 148, 149, 161, 162, 162, 174, 177, 183, 185, 186, 190, 199, 201, 203, 204, 206, 210, 247, 249, 268, 280, 283, 299, 303, 309, 328, 330, 343, 349, 366, 372, 373, 374, 385, 390, 403, 404, 409, 416, 518, 527, 557, 559, 572, 573, 614, 615, 625, 657, 693, 703], "q = (1/2, 0, 1/2)": [73, 73, 79, 79, 105, 105, 111, 111, 127, 127, 133, 133, 138, 138, 140, 140, 146, 146, 160, 160, 179, 179, 188, 188, 193, 193, 197, 197, 207, 207, 222, 222, 231, 231, 280, 280, 288, 288, 313, 313, 324, 324, 352, 352, 367, 367, 381, 381, 385, 385, 400, 400, 411, 411, 534, 534, 541, 541, 578, 578, 601, 601, 645, 645, 697, 697], "q = (0, 0, 3/2)": [97, 97, 97, 97, 97, 97, 122, 122, 122, 122, 125, 125, 134, 134, 134, 134, 162, 162, 173, 173, 173, 173, 178, 178, 184, 184, 184, 184, 204, 204, 224, 224, 224, 224, 272, 272, 310, 310, 317, 317, 317, 317, 347, 347, 347, 347, 385, 385, 393, 393, 393, 393, 411, 411, 550, 550, 550, 550, 589, 589, 623, 623, 623, 623, 700, 700]}, "dispersion_cm-1": {"(ζ, 0, 0)": {"ζ = 0": [0, 0, 0, 108, 112, 112, 120, 121, 122, 122, 122, 123, 123, 151, 151, 152, 153, 162, 166, 166, 180, 184, 187, 187, 189, 189, 190, 198, 210, 210, 215, 226, 246, 259, 259, 264, 290, 290, 291, 300, 319, 351, 353, 355, 359, 359, 372, 382, 395, 395, 397, 400, 411, 420, 515, 522, 528, 568, 572, 583, 583, 616, 616, 662, 687, 706], "ζ = 3/4*": [72, 76, 87, 92, 96, 108, 114, 117, 121, 123, 127, 129, 136, 139, 146, 149, 150, 151, 159, 169, 172, 176, 181, 184, 187, 192, 195, 197, 201, 201, 210, 213, 250, 251, 260, 283, 290, 296, 308, 314, 326, 337, 339, 342, 363, 366, 373, 383, 383, 396, 402, 403, 409, 410, 524, 527, 550, 567, 568, 580, 610, 616, 626, 652, 693, 703], "ζ = 3/2": [71, 72, 86, 88, 97, 107, 115, 117, 120, 123, 127, 129, 137, 142, 144, 148, 149, 161, 162, 162, 174, 177, 183, 185, 186, 190, 199, 201, 203, 204, 206, 210, 247, 249, 268, 280, 283, 299, 303, 309, 328, 330, 343, 349, 366, 372, 373, 374, 385, 390, 403, 404, 409, 416, 518, 527, 557, 559, 572, 573, 614, 615, 625, 657, 693, 703]}, "(ζ, ζ, 0)": {"ζ = 0": [0, 0, 0, 108, 112, 112, 120, 121, 122, 122, 122, 123, 123, 151, 151, 152, 153, 162, 166, 166, 180, 184, 187, 187, 189, 189, 190, 198, 210, 210, 215, 226, 246, 259, 259, 264, 290, 290, 291, 300, 319, 351, 353, 355, 359, 359, 372, 382, 395, 395, 397, 400, 411, 420, 515, 522, 528, 568, 572, 583, 583, 616, 616, 662, 687, 706], "ζ = 1/3*": [57, 70, 84, 93, 101, 113, 118, 118, 120, 123, 128, 131, 132, 134, 138, 148, 153, 158, 161, 163, 176, 178, 184, 184, 188, 193, 196, 199, 201, 205, 211, 215, 247, 249, 265, 283, 286, 293, 301, 304, 326, 339, 346, 348, 364, 366, 371, 379, 387, 393, 401, 402, 412, 416, 521, 528, 543, 564, 572, 572, 603, 618, 624, 660, 691, 704], "ζ = 1/2": [71, 72, 86, 88, 97, 107, 115, 117, 120, 123, 127, 129, 137, 142, 144, 148, 149, 161, 162, 162, 174, 177, 183, 185, 186, 190, 199, 201, 203, 204, 206, 210, 247, 249, 268, 280, 283, 299, 303, 309, 328, 330, 343, 349, 366, 372, 373, 374, 385, 390, 403, 404, 409, 416, 518, 527, 557, 559, 572, 573, 614, 615, 625, 657, 693, 703]}, "(0, 0, ζ)": {"ζ = 0": [0, 0, 0, 109, 112, 112, 120, 121, 122, 122, 122, 123, 123, 151, 151, 152, 152, 153, 166, 166, 180, 184, 187, 187, 189, 189, 190, 198, 198, 210, 210, 215, 259, 259, 263, 290, 290, 291, 300, 319, 319, 345, 353, 353, 359, 359, 372, 382, 382, 395, 395, 398, 400, 420, 515, 515, 568, 568, 572, 583, 583, 616, 616, 637, 687, 706], "ζ = 3/4*": [60, 60, 93, 99, 99, 102, 113, 113, 113, 119, 119, 132, 138, 139, 139, 155, 155, 158, 161, 161, 175, 177, 177, 178, 196, 196, 198, 198, 202, 202, 216, 216, 244, 244, 260, 279, 298, 298, 311, 323, 323, 336, 338, 338, 374, 374, 377, 377, 379, 397, 400, 400, 405, 410, 524, 524, 558, 558, 559, 594, 594, 631, 634, 634, 697, 698], "ζ = 3/2": [97, 97, 97, 97, 97, 97, 122, 122, 122, 122, 125, 125, 134, 134, 134, 134, 162, 162, 173, 173, 173, 173, 178, 178, 184, 184, 184, 184, 204, 204, 224, 224, 224, 224, 272, 272, 310, 310, 317, 317, 317, 317, 347, 347, 347, 347, 385, 385, 393, 393, 393, 393, 411, 411, 550, 550, 550, 550, 589, 589, 623, 623, 623, 623, 700, 700]}}, "density_of_states": {"bin_width_cm-1": 40, "percent_of_modes": [0, 3, 10, 15, 15, 8, 4, 7, 6, 10, 5, 0, 0, 5, 4, 4, 2, 3]}, "mean_frequency_cm-1": 295, "mean_frequency_by_element_cm-1": {"Li": 264, "Sr": 149, "Os": 192, "O": 390}, "debye_temperature_of_the_mean_frequency_K": 565, "widest_gap_cm-1": 95, "branch_groups": [{"branches": 54, "range_cm-1": [0, 420], "kinetic_energy_percent": {"O": 46, "Sr": 33, "Li": 11, "Os": 10}}, {"branches": 10, "range_cm-1": [515, 662], "kinetic_energy_percent": {"O": 94}}, {"branches": 2, "range_cm-1": [687, 706], "kinetic_energy_percent": {"O": 99}}], "zero_point_energy_meV_per_atom": 54.8, "vibrational_free_energy_meV_per_atom": {"50 K": 55, "100 K": 53, "200 K": 41, "298 K": 21, "600 K": -78, "1000 K": -266}, "vibrational_entropy_J_per_K_mol_atoms": {"50 K": 1.5, "100 K": 6.1, "200 K": 15.6, "298 K": 23.2, "600 K": 38.8, "1000 K": 51.2}, "isochoric_heat_capacity_J_per_K_mol_atoms": {"50 K": 3.7, "100 K": 10.0, "200 K": 17.3, "298 K": 20.6, "600 K": 23.6, "1000 K": 24.5}, "isochoric_specific_heat_at_298_K_J_per_g_K": 0.407, "mean_on_site_force_constant_N_per_m": {"Li": 32, "Sr": 129, "Os": 648, "O": 169}, "rms_displacement_along_one_axis_at_298_K_Å": {"Li": 0.154, "Sr": 0.076, "Os": 0.058, "O": 0.089}, "rms_displacement_along_one_axis_at_0_K_Å": {"Li": 0.102, "Sr": 0.038, "Os": 0.026, "O": 0.059}, "rms_displacement_by_axis_at_298_K_Å": {"Li": {"c": 0.13, "perpendicular to c": 0.164}, "Sr": {"c": 0.076, "perpendicular to c": 0.076}, "Os": {"c": 0.058, "perpendicular to c": 0.058}, "O": {"c": 0.09, "perpendicular to c": 0.089}}}, "ground_state": {"method": "r²SCAN", "program": "dft", "energy_above_hull_meV_per_atom": 0, "magnetic_order": "antiferromagnetic"}, "notes_on_the_results": {"notes": ["The optical frequencies at Γ are without the shift of the longitudinal modes, which takes none above the highest.", "The zone's boundary is listed only where a wave doubles the cell. The softest mode there has 45% of its kinetic energy on Sr, 40% on Os and 14% on O, and moves the atoms mostly perpendicular to c.", "The forces are those of its calculated antiferromagnetic order at 0 K.", "The remaining notes are on the crystal's structure and ground state.", "Without a U, the gap in r²SCAN of a compound with moments on an open d shell can be several times too narrow."]}, "run_times": {"this_property": ["r²SCAN single point, 57 runs (spin-polarised): from 21 s (22 atoms, 128 k-points) to 2.9 min (44 atoms, 64 k-points) on 16 vCPUs (Intel Xeon), summing to 95 min.", "PBEsol+U single point (22 atoms, 32 k-points, spin-polarised): 15 s on 4 vCPUs (Intel Xeon).", "PBEsol+U single point (22 atoms, 128 k-points, spin-polarised): 15 s on 16 vCPUs (Intel Xeon).", "PBEsol+U relaxation (22 atoms, 32 k-points, spin-polarised, 6 steps): 12 s on 16 vCPUs (Intel Xeon).", "PBEsol+U single point with band energies, 4 runs (22 atoms, 128 k-points, spin-polarised): from 11 s (bands at 4 k-points) to 25 s (bands at 55 k-points) on 16 vCPUs (Intel Xeon), summing to 67 s.", "PBEsol+U DFPT permittivity and Born charges with their ground state (22 atoms, 108 k-points, further k-points of its own for the field's response, spin-polarised): 80 s on 16 vCPUs (Intel Xeon).", "phonopy, phonon spectrum and thermal properties from given force constants (22 atoms): 4 s on 4 vCPUs (AMD EPYC).", "phonopy, phonon density of states from given force constants (22 atoms): 3 s on 4 vCPUs (AMD EPYC).", "phonopy, phonon dispersion from given force constants (22 atoms): 2 s on 4 vCPUs (AMD EPYC).", "Together these used 26 vCPU-hours."]}}